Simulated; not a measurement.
{"formula": "Y6PTe5", "space_group": "C2/m", "property": "Bader charges", "method": {"name": "r²SCAN+rVV10, with Bader's analysis of the density", "program": "our DFT code", "known_error": "In our tests on over 100 crystals, our DFT code's and VASP's mean charges of an element differed by 0.01 e in the median, and by about 0.3 e at most, in perchlorates, where our DFT code's match a calculation with all the electrons."}, "notes": ["Sites are numbered by element in the order of the structure's list, and are given only where an element's atoms differ by 0.05 e or more.", "A Bader charge is not an oxidation state: in a salt it's usually smaller, and in an alloy it also counts how the atoms share the space.", "Our own script averages the atoms' charges, and gives any maximum of the density on a bond between two like atoms of a non-metal or metalloid to those atoms.", "Electrons between the atoms, as in an electride, count as an atom's unless the density has a maximum there.", "The values leave out spin–orbit coupling."], "values": {"mean_charges_e": {"Y": 1.65, "P": -2.45, "Te": -1.49}, "charges_of_unlike_sites_e": {"Te1": -1.47, "Te2": -1.52, "Te3": -1.47}, "mean_basin_volumes_Å3": {"Y": 17.0, "P": 32.4, "Te": 40.5}}, "structure": {"cell": {"a": 7.452, "b": 12.901, "c": 7.423, "beta": 109.39}, "sites": [["Y", "4i", 0.218, 0, 0.7676], ["Y", "8j", 0.2225, 0.1487, 0.2248], ["P", "2a", 0, 0, 0], ["Te", "2d", 0, 0.5, 0.5], ["Te", "4g", 0, 0.3354, 0], ["Te", "4h", 0, 0.1766, 0.5]], "relaxed_in": "r²SCAN+rVV10", "starting_structure": "a guess, made by putting other elements into another crystal's structure, and relaxing or resizing it with learned potentials"}, "ground_state": {"method": "r²SCAN+rVV10", "program": "our DFT code", "energy_above_hull_meV_per_atom": 0, "magnetic_order": "none"}, "run_times": {"this_property": ["Our DFT code, r²SCAN+rVV10 single point with Bader charges (12 atoms, 288 k-points): 22 s on 16 vCPUs (AMD EPYC)."]}}